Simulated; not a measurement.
{"material": "P6₂22 CrSi₂(10-10) on Pa-3 PtAs₂(110)", "family": "junctions of semiconductors and insulators", "design": {"substrate": "PtAs2", "film": "CrSi2", "fit": 1}, "method": "One abrupt interface between two stoichiometric slabs in vacuum, at 0 K, with the film strained to the substrate. Indices are on the axes of each space group's standard setting. Each crystal was relaxed beforehand in r²SCAN+rVV10 in VASP. The learned potential PET-MAD ranked its faces and endings, and with D3 chose the arrangement, and but for magnetic metals and some other magnets set the film's thinning and inner displacements and each slab's far face, which DFT holds as they are. r²SCAN+rVV10 in our DFT code (PAW, 480 eV, dipole correction) relaxed up to 6 Å on each side of the interface, and the same atoms of each slab alone, for up to three pairs of endings. The values are those of the pair with the highest work of separation less the cost of its two cuts, which is the potential's less what the bare slabs gain in DFT. Band edges are those of the unstrained bulk crystals in HSE06, plus any spin–orbit shift, lined up by the atoms' potentials in each slab's middle, and followed to the interface along any field there. The spin–orbit shifts of PtAs₂ are from r²SCAN in VASP.", "check_against_measurements": {"summary": "The valence offsets were compared with published measurements on 103 pairs, whatever face was measured, and the conduction offsets on 40, many of them derived from measured gaps. They were 0.91 and 0.93 eV off (root mean square). Half of the valence offsets were within 0.38 eV, but 19 missed by over 1 eV, and the worst by 3.9 eV. Sorted afterwards, those with a face that is said to be made neutral by a partly filled plane, or with a warning of a field, did no better than predicting no change, and those with a gap of over 6 eV were about 1.2 eV off. The work and the dipole are unchecked. About a fifth of the library was added after this comparison: most of its magnets, ordered alloys and semimetals, every crystal of over 24 atoms, and those with Pr, Nd or a noble gas.", "properties": {"valence offset": {"bar": "missed, with a mean error in a change of 0.92 eV, against a bar of 0.35 and 1.76 for predicting no change", "least_change_taken_as_resolved": "0.95 eV"}, "conduction offset": {"bar": "missed, with a mean error in a change of 0.70 eV, against a bar of 0.35 and 1.42 for predicting no change", "least_change_taken_as_resolved": "0.95 eV"}}}, "warnings": ["Nothing tests how far the two crystals would react in time, or whether this interface could be grown. Other faces, endings or oxygen contents can give very different values."], "caution": "Some of these results are doubtful; see the notes after them.", "substrate": {"formula": "PtAs2", "space_group": "Pa-3", "lattice_lengths_A": [5.996, 5.996, 5.996], "face": "(110)", "cells_in_the_ending": 1, "outer_planes_before_relaxing": "As, Pt₂As₂ at 1.0 Å, As₂ at 2.0 Å (the cut goes through a plane of As₂, and leaves it partly filled, with As)", "on_the_relaxed_bare_face": "each element's outermost atom lies at a depth of 0.0 Å for As and 1.1 Å for Pt", "hse06_gap_eV": 0.64, "r2scan_rvv10_gap_without_spin_orbit_coupling_eV": 0.44, "spin_orbit_coupling_included": true, "bare_ionisation_energy_eV": 5.23, "bare_electron_affinity_eV": 4.59}, "film": {"formula": "CrSi2", "space_group": "P6_222", "lattice_lengths_A": [4.361, 4.361, 6.31], "face": "(10-10)", "cells_in_the_ending": 1, "outer_planes_before_relaxing": "Cr, Si at 0.6 Å, Si₂ at 1.3 Å, Cr at 1.9 Å (the cut goes through a plane of Cr₂, and leaves it partly filled, with Cr)", "on_the_relaxed_bare_face": "each element's outermost atom lies at a depth of 0.0 Å for Cr and 0.4 Å for Si", "note": "The lattice lengths are the unstrained crystal's, and the bare levels the strained film's.", "hse06_gap_eV": 1.38, "r2scan_rvv10_gap_without_spin_orbit_coupling_eV": 0.57, "spin_orbit_coupling_included": false, "bare_ionisation_energy_eV": 4.34, "bare_electron_affinity_eV": 2.96}, "fit": "2 cells of CrSi₂(10-10) on 1 of PtAs₂(110), with [0001] along [001], in 50.8 Å² and 174 atoms; the film is strained by −2.8% and −5.0% in the plane and +2.3% along its normal", "values": {"valence_offset_eV": null, "conduction_offset_eV": null, "work_of_separation_J_per_m2": null, "shortest_distance_across_A": 2.38, "interface_dipole_eV": null, "alignment": null}, "standard_errors": {}, "definitions": {"valence_offset_eV": "The film's valence edge less the substrate's.", "conduction_offset_eV": "The film's conduction edge less the substrate's.", "work_of_separation_J_per_m2": "The energy to part the interface into two relaxed slabs, with the film still strained.", "shortest_distance_across_A": "The shortest distance between an atom of the substrate and one of the film.", "interface_dipole_eV": "How far joining raises the film's levels against the substrate's, from where a common vacuum level puts them."}, "search": ["PtAs₂ ends, before relaxing and in one cell of its face, in As, Pt₂As₂ at 1.0 Å, As₂ at 2.0 Å (the cut goes through a plane of As₂, and leaves it partly filled, with As)", "CrSi₂ ends, before relaxing and in one cell of its face, in Cr, Si at 0.6 Å, Si₂ at 1.3 Å, Cr at 1.9 Å (the cut goes through a plane of Cr₂, and leaves it partly filled, with Cr)", "CrSi₂ is chiral, and the search may have laid it in either hand"], "other_endings": [], "bonding": "shortest distance across 2.38 Å (Cr–As, the film's atom first); contacts within 1.17 times their covalent radii and 0.7 Å of both atoms' shortest: Cr–As 7.9 per nm² at 2.38–2.84 Å, Si–As 3.9 per nm² at 2.42–2.46 Å, Si–Pt 3.9 per nm² at 2.47–2.48 Å, Cr–Pt 5.9 per nm² at 2.84–3.11 Å", "structure": {"cell_A": [[5.996, 0.0, 0.0], [0.0, 8.479, 0.0], [0.0, 0.0, 60.48]], "symbols": "As Pt Pt As As As As Pt Pt As As As As Pt Pt As As As As Pt Pt As As As As Pt Pt As As As As Pt Pt As As As As Pt Pt As As As As Pt Pt As As As As Pt Pt As As As As Pt Pt As As As As Pt Pt As As As Cr Si Si Si Cr Si Si Si Cr Cr Si Si Si Cr Si Si Si Cr Cr Si Si Si Cr Si Si Si Cr Cr Si Si Si Cr Si Si Si Cr Cr Si Si Si Cr Si Si Si Cr Cr Si Si Si Cr Si Si Si Cr Cr Si Si Si Cr Si Si Si Cr Cr Si Si Si Cr Si Si Si Cr Cr Si Si Si Cr Si Si Si Cr Cr Si Si Si Cr Si Si Si Cr Cr Si Si Si Cr Si Si Si Cr Cr Si Si Si Cr Si Si Si Cr", "substrate_atoms": 66, "positions_from_the_learned_potential_A": [[3.77, 0.87, 6.82], [0.06, 4.23, 7.95], [5.86, 0.21, 7.92], [2.27, 5.17, 7.64], [3.79, 3.2, 7.87], [2.26, 0.06, 8.63], [5.27, 6.43, 8.74], [2.99, 2.12, 10.0], [3.0, 6.35, 9.79], [5.27, 1.18, 10.01], [0.74, 3.08, 9.92], [0.68, 6.37, 10.78], [3.68, 4.28, 11.03], [6.0, 8.45, 12.03], [5.99, 4.26, 12.0], [2.3, 0.93, 12.05], [3.69, 7.46, 11.98], [2.3, 4.24, 13.0], [5.3, 2.12, 13.15], [3.0, 6.36, 14.13], [3.0, 2.12, 14.13], [5.3, 5.37, 14.13], [0.7, 7.35, 14.13], [0.7, 2.12, 15.12], [3.7, 0.0, 15.27], [0.0, 4.24, 16.25], [0.0, 0.0, 16.25], [2.3, 5.23, 16.25], [3.7, 3.25, 16.25], [2.3, 0.0, 17.24], [5.3, 6.36, 17.39], [3.0, 2.12, 18.37], [3.0, 6.36, 18.37], [5.3, 1.13, 18.37], [0.7, 3.11, 18.37], [0.7, 6.36, 19.36], [3.7, 4.24, 19.51], [0.0, 0.0, 20.49], [0.0, 4.24, 20.49], [2.3, 0.99, 20.49], [3.7, 7.49, 20.49], [2.3, 4.24, 21.48], [5.3, 2.12, 21.63], [3.0, 6.36, 22.61], [3.0, 2.12, 22.61], [5.3, 5.37, 22.61], [0.7, 7.35, 22.61], [0.7, 2.12, 23.6], [3.7, 0.0, 23.75], [0.0, 4.25, 24.73], [5.99, 8.47, 24.75], [2.31, 5.22, 24.73], [3.7, 3.26, 24.71], [2.3, 8.47, 25.69], [5.33, 6.36, 25.9], [2.98, 2.11, 26.8], [3.02, 6.36, 26.84], [5.29, 1.14, 26.87], [0.66, 3.1, 26.84], [0.76, 6.4, 27.96], [3.68, 4.2, 27.92], [0.01, 0.01, 29.02], [5.89, 4.27, 28.9], [2.26, 1.02, 28.88], [3.71, 7.54, 28.94], [2.15, 4.09, 29.78], [3.09, 8.24, 53.66], [5.11, 7.15, 53.26], [1.0, 0.2, 53.0], [3.02, 6.11, 52.72], [5.11, 0.84, 51.83], [2.95, 8.22, 51.32], [1.12, 6.09, 51.12], [5.07, 7.21, 50.69], [3.09, 6.11, 49.89], [1.09, 8.24, 49.83], [5.09, 0.84, 49.29], [1.09, 6.12, 48.63], [3.11, 8.23, 48.69], [5.09, 7.18, 47.99], [3.08, 6.12, 47.33], [1.11, 8.24, 47.33], [5.09, 0.82, 46.71], [3.09, 8.24, 46.05], [1.09, 6.12, 46.05], [5.09, 7.18, 45.4], [1.1, 8.24, 44.78], [3.09, 6.12, 44.78], [5.09, 0.82, 44.12], [3.08, 8.24, 43.46], [1.11, 6.12, 43.46], [5.09, 7.18, 42.85], [3.09, 6.12, 42.19], [1.09, 8.24, 42.19], [5.09, 0.82, 41.53], [1.1, 6.12, 40.92], [3.09, 8.24, 40.92], [5.09, 7.18, 40.26], [3.08, 6.12, 39.6], [1.11, 8.24, 39.6], [5.09, 0.82, 38.99], [3.09, 8.24, 38.32], [1.09, 6.12, 38.32], [5.09, 7.18, 37.67], [1.1, 8.24, 37.05], [3.09, 6.12, 37.05], [5.1, 0.82, 36.43], [3.1, 8.24, 35.75], [1.09, 6.12, 35.73], [5.1, 7.19, 35.11], [3.1, 6.12, 34.58], [1.1, 8.24, 34.51], [5.09, 0.81, 33.73], [1.26, 6.18, 33.09], [3.05, 8.17, 33.2], [5.08, 7.18, 32.59], [3.27, 6.66, 31.11], [1.14, 8.23, 31.62], [5.02, 4.94, 31.12], [1.07, 6.1, 30.63], [3.09, 4.0, 53.66], [5.11, 2.91, 53.26], [1.0, 4.44, 53.0], [3.02, 1.87, 52.72], [5.11, 5.08, 51.83], [2.95, 3.98, 51.32], [1.12, 1.85, 51.12], [5.07, 2.97, 50.69], [3.09, 1.87, 49.89], [1.09, 4.0, 49.83], [5.09, 5.08, 49.29], [1.09, 1.88, 48.63], [3.11, 3.99, 48.69], [5.09, 2.94, 47.99], [3.08, 1.88, 47.33], [1.11, 4.0, 47.33], [5.09, 5.06, 46.71], [3.09, 4.0, 46.05], [1.09, 1.88, 46.05], [5.09, 2.94, 45.4], [1.1, 4.0, 44.78], [3.09, 1.88, 44.78], [5.09, 5.06, 44.12], [3.08, 4.0, 43.46], [1.11, 1.88, 43.46], [5.09, 2.94, 42.85], [3.09, 1.88, 42.19], [1.09, 4.0, 42.19], [5.09, 5.06, 41.53], [1.1, 1.88, 40.92], [3.09, 4.0, 40.92], [5.09, 2.94, 40.26], [3.08, 1.88, 39.6], [1.11, 4.0, 39.6], [5.09, 5.06, 38.99], [3.09, 4.0, 38.32], [1.09, 1.88, 38.32], [5.09, 2.94, 37.67], [1.1, 4.0, 37.05], [3.09, 1.88, 37.05], [5.1, 5.06, 36.44], [3.1, 4.0, 35.76], [1.09, 1.88, 35.73], [5.09, 2.95, 35.11], [3.1, 1.87, 34.51], [1.09, 4.0, 34.52], [5.12, 5.11, 33.74], [1.15, 1.84, 33.14], [3.08, 4.03, 33.26], [5.07, 2.96, 32.63], [3.16, 1.98, 31.78], [1.05, 4.05, 31.98], [5.11, 0.84, 31.15], [1.17, 2.02, 30.71]], "relaxed_positions_A": [[3.77, 0.87, 6.82], [0.06, 4.23, 7.95], [5.86, 0.21, 7.92], [2.27, 5.17, 7.64], [3.79, 3.2, 7.87], [2.26, 0.06, 8.63], [5.27, 6.43, 8.74], [2.99, 2.12, 10.0], [3.0, 6.35, 9.79], [5.27, 1.18, 10.01], [0.74, 3.08, 9.92], [0.68, 6.37, 10.78], [3.68, 4.28, 11.03], [6.0, 8.45, 12.03], [5.99, 4.26, 12.0], [2.3, 0.93, 12.05], [3.69, 7.46, 11.98], [2.3, 4.24, 13.0], [5.3, 2.12, 13.15], [3.0, 6.36, 14.13], [3.0, 2.12, 14.13], [5.3, 5.37, 14.13], [0.7, 7.35, 14.13], [0.7, 2.12, 15.12], [3.7, 0.0, 15.27], [0.0, 4.24, 16.25], [0.0, 0.0, 16.25], [2.3, 5.23, 16.25], [3.7, 3.25, 16.25], [2.3, 0.0, 17.24], [5.3, 6.36, 17.39], [3.0, 2.12, 18.37], [3.0, 6.36, 18.37], [5.3, 1.13, 18.37], [0.7, 3.11, 18.37], [0.7, 6.36, 19.36], [3.7, 4.24, 19.51], [0.0, 0.0, 20.49], [0.0, 4.24, 20.49], [2.3, 0.99, 20.49], [3.7, 7.49, 20.49], [2.3, 4.24, 21.48], [5.3, 2.12, 21.63], [3.0, 6.36, 22.61], [3.0, 2.12, 22.61], [5.3, 5.37, 22.61], [0.7, 7.35, 22.61], [0.7, 2.12, 23.6], [3.7, 0.0, 23.75], [-0.0, 4.25, 24.73], [5.99, 8.48, 24.74], [2.3, 5.22, 24.72], [3.69, 3.26, 24.72], [2.29, 8.47, 25.69], [5.31, 6.36, 25.89], [2.96, 2.11, 26.8], [2.99, 6.36, 26.83], [5.26, 1.13, 26.88], [0.64, 3.11, 26.84], [0.75, 6.42, 27.9], [3.64, 4.21, 27.93], [0.01, -0.01, 29.01], [5.84, 4.31, 28.89], [2.24, 1.0, 28.89], [3.71, 7.54, 28.94], [2.07, 4.04, 29.78], [3.12, 8.21, 53.74], [5.14, 7.12, 53.34], [1.03, 0.17, 53.09], [3.05, 6.08, 52.8], [5.14, 0.81, 51.92], [2.98, 8.19, 51.4], [1.15, 6.06, 51.2], [5.1, 7.18, 50.77], [3.12, 6.08, 49.97], [1.12, 8.21, 49.91], [5.12, 0.81, 49.38], [1.12, 6.09, 48.71], [3.13, 8.2, 48.77], [5.12, 7.15, 48.07], [3.11, 6.09, 47.41], [1.14, 8.21, 47.41], [5.12, 0.79, 46.8], [3.12, 8.21, 46.14], [1.12, 6.09, 46.14], [5.12, 7.15, 45.48], [1.13, 8.21, 44.87], [3.12, 6.09, 44.87], [5.12, 0.79, 44.21], [3.11, 8.21, 43.55], [1.14, 6.09, 43.55], [5.12, 7.15, 42.93], [3.12, 6.09, 42.27], [1.12, 8.21, 42.27], [5.12, 0.79, 41.62], [1.13, 6.09, 41.0], [3.12, 8.21, 41.0], [5.12, 7.15, 40.34], [3.11, 6.09, 39.68], [1.14, 8.21, 39.69], [5.12, 0.79, 39.07], [3.12, 8.21, 38.41], [1.12, 6.09, 38.41], [5.12, 7.15, 37.75], [1.13, 8.21, 37.14], [3.12, 6.09, 37.14], [5.13, 0.79, 36.49], [3.12, 8.21, 35.83], [1.12, 6.08, 35.81], [5.12, 7.16, 35.2], [3.14, 6.09, 34.65], [1.12, 8.2, 34.56], [5.12, 0.78, 33.79], [1.32, 6.15, 33.15], [3.09, 8.13, 33.29], [5.12, 7.15, 32.62], [3.27, 6.68, 31.16], [1.16, 8.22, 31.7], [5.05, 4.93, 31.16], [1.09, 6.09, 30.71], [3.12, 3.97, 53.74], [5.14, 2.88, 53.34], [1.03, 4.41, 53.09], [3.05, 1.84, 52.8], [5.14, 5.05, 51.92], [2.98, 3.95, 51.4], [1.15, 1.82, 51.2], [5.1, 2.94, 50.77], [3.12, 1.84, 49.97], [1.12, 3.97, 49.91], [5.12, 5.05, 49.38], [1.12, 1.85, 48.71], [3.13, 3.96, 48.77], [5.12, 2.91, 48.07], [3.11, 1.85, 47.41], [1.14, 3.97, 47.41], [5.12, 5.03, 46.8], [3.12, 3.97, 46.14], [1.12, 1.85, 46.14], [5.12, 2.91, 45.48], [1.13, 3.97, 44.87], [3.12, 1.85, 44.87], [5.12, 5.03, 44.21], [3.11, 3.97, 43.55], [1.14, 1.85, 43.55], [5.12, 2.91, 42.93], [3.12, 1.85, 42.27], [1.12, 3.97, 42.27], [5.12, 5.03, 41.62], [1.13, 1.85, 41.0], [3.12, 3.97, 41.0], [5.12, 2.91, 40.34], [3.11, 1.85, 39.68], [1.14, 3.97, 39.69], [5.12, 5.03, 39.07], [3.12, 3.97, 38.41], [1.12, 1.85, 38.41], [5.12, 2.91, 37.75], [1.13, 3.97, 37.14], [3.12, 1.85, 37.14], [5.13, 5.03, 36.5], [3.13, 3.97, 35.84], [1.12, 1.84, 35.81], [5.12, 2.92, 35.19], [3.13, 1.84, 34.57], [1.12, 3.96, 34.57], [5.17, 5.09, 33.8], [1.17, 1.82, 33.22], [3.13, 4.02, 33.36], [5.1, 2.95, 32.7], [3.16, 1.99, 31.9], [1.07, 4.02, 32.03], [5.15, 0.84, 31.16], [1.21, 2.0, 30.79]], "largest_force_eV_per_A": 0.047}, "notes_on_the_results": {"warnings": ["Alone, the slab of PtAs₂ has states deep in its gap, as a face that isn't fully reconstructed does. Its bare levels, the dipole and the work may therefore be far from a real surface's, and so may the line-up where the crystals hardly bond.", "Alone, the slab of CrSi₂ has states deep in its gap, as a face that isn't fully reconstructed does. Its bare levels, the dipole and the work may therefore be far from a real surface's, and so may the line-up where the crystals hardly bond.", "The comparison with measurements had no search of the whole zone, and took every spin–orbit shift from r²SCAN, so it doesn't test how the edges of PtAs₂ are found here."], "why_null": "Values of valence_offset_eV, conduction_offset_eV, work_of_separation_J_per_m2, interface_dipole_eV and alignment that aren't known to be sound are left out."}, "run_times": ["structure search with the learned potential PET-MAD and D3 (174 atoms): 399 s on 16 vCPUs (AMD EPYC).", "r²SCAN+rVV10 potentials and edges of a bulk crystal in our DFT code, 2 runs (9 to 12 atoms): 6 to 7 s each on 16 vCPUs (AMD EPYC).", "HSE06 band edges of a bulk crystal in our DFT code, 2 runs (9 to 12 atoms): 10 to 22 s each on 16 vCPUs (AMD EPYC, Intel Xeon).", "r²SCAN+rVV10 relaxation of a slab in our DFT code, 3 runs (66 to 174 atoms): 134 to 887 s each on 16 vCPUs (Intel Xeon).", "r²SCAN+rVV10 single point of a slab in our DFT code, 3 runs (66 to 174 atoms): 239 to 1,007 s each on 16 vCPUs (Intel Xeon).", "HSE06 band edges of PtAs₂, at listed points and over the zone, in our DFT code (12 atoms): 17 s on 16 vCPUs (AMD EPYC).", "HSE06 band edges of CrSi₂, at listed points and over the zone, in our DFT code (9 atoms): 12 s on 16 vCPUs (AMD EPYC)."]}